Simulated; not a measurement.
{"formula": "Fr6SnCl8", "space_group": "R-3", "property": "relaxed structure and formation energy", "method": {"name": "r²SCAN+rVV10", "program": "dft", "known_error": "On compounds with a large volume per atom in our tests, it missed measured formation enthalpies by 0.06 eV per atom and volumes by 1.7% on average."}, "notes": ["A learned potential took the relaxation's first steps, and DFT finished it. No distortion of lower symmetry was looked for, except any that an order of spins or orbitals brings, so the crystal may be unstable against one.", "The values with spin–orbit coupling rest on a further run, with no atom moved. All the others leave it out.", "The hull is built from a list of measured and predicted phases of these elements, in the same method. Most of those were relaxed by a learned potential and then loosely by DFT, which in a few left the potential's cell as it was.", "A label such as Cl1 counts that element's sites, in the structure's order.", "Our list of phases has no other structure of this formula, so none was compared.", "Nearly all the compounds of Fr from which the hull is built are copies of like elements' compounds, so a missing competing phase is likelier than usual.", "Francium has no stable isotope, so this crystal is radioactive.", "The gap of a halide in r²SCAN+rVV10 is typically 25 to 35% too narrow, by our tests."], "values": {"formation_energy_eV_per_atom": -2.033, "energy_above_hull_meV_per_atom": 43, "band_gap_eV": 3.9, "gap_is_direct": false, "least_direct_gap_eV": 3.95, "density_g_per_cm3": 4.88, "volume_Å3_per_atom": 39.49, "magnetic_order": "none", "formation_energy_with_spin_orbit_eV_per_atom": -2.032, "band_gap_with_spin_orbit_eV": 3.89, "least_direct_gap_with_spin_orbit_eV": 3.92, "dimensions_of_bonding": 3, "is_polar": false, "nearest_neighbours_Å": {"Sn–Cl": 2.86, "Fr–Cl": 3.49}, "neighbours": {"Fr": "7 Cl at 3.49 to 3.70 Å", "Sn": "6 Cl at 2.86 Å [SnCl₆ octahedron]", "Cl1": "6 Fr (3 at 3.51 and 3 at 3.54 Å)", "Cl2": "1 Sn at 2.86 Å and 5 Fr at 3.49 to 3.70 Å"}, "shortest_distances_of_other_pairs_Å": {"Fr–Fr": 3.99}, "lowest_mixture_of_other_formulas": [{"formula": "FrCl", "space_group": "Pm-3m", "share_of_atoms": 0.667, "formation_energy_eV_per_atom": -2.266, "structure_is_by_analogy": true}, {"formula": "FrSnCl3", "space_group": "P2_1/c", "share_of_atoms": 0.333, "formation_energy_eV_per_atom": -1.695, "structure_is_by_analogy": true}], "energy_above_that_mixture_meV_per_atom": 43}, "structure": {"cell": {"a": 10.048, "c": 20.325}, "sites": [["Fr", "18f", 0.0182, 0.4098, 0.9154], ["Sn", "3a", 0, 0, 0], ["Cl", "6c", 0, 0, 0.3448], ["Cl", "18f", 0.0085, 0.2409, 0.0782]], "relaxed_in": "r²SCAN+rVV10", "before_relaxation": {"source": "a guess, made by putting other elements into another crystal's structure, with its cell estimated from like compounds, by learned potentials and a fit to DFT's volumes", "space_group": "R-3", "cell": {"a": 10.202, "c": 20.435}, "sites": [["Fr", "18f", 0.0158, 0.406, 0.9174], ["Sn", "3a", 0, 0, 0], ["Cl", "6c", 0, 0, 0.3435], ["Cl", "18f", 0.0072, 0.2419, 0.08]]}}, "notes_on_the_results": {"notes": ["The formation energy is relative to bcc Fr (a calculated form, as the solid has never been made), grey Sn and Cl₂ molecules.", "The relaxed crystal is itself among the listed phases, one built by analogy with a form of Cs₆SnCl₈.", "No moments survive from a start with parallel spins.", "The band gap is indirect, from a point near k = (0, 0, 1) to Γ. The least direct gap lies at Γ. Here k is in the reciprocal axes of the conventional cell."]}, "run_times": {"relaxation_and_ground_state": ["The learned potential PET-MAD, first guess at the structure, which DFT may not use (15 atoms): 14 s on 4 vCPUs (Intel Xeon).", "r²SCAN+rVV10 single point (15 atoms, 3×3×3 k-mesh, spin-polarised): 17 s on 16 vCPUs (AMD EPYC).", "r²SCAN+rVV10 single point (15 atoms, 16 k-points): 49 s on 4 vCPUs (AMD EPYC).", "r²SCAN+rVV10 relaxation, 2 runs (15 atoms): 23 s (81 k-points, 2 steps) and 52 s (3×3×3 k-mesh, 7 steps) on 16 vCPUs (AMD EPYC).", "r²SCAN+rVV10 single point with band energies, 2 runs (15 atoms, 3×3×3 k-mesh): 15 s (bands at 10 k-points) and 17 s (bands at 29 k-points) on 16 vCPUs.", "r²SCAN+rVV10+SOC single point with band energies (15 atoms, 16 k-points, bands at 11 k-points): 1.7 min on 16 vCPUs (Intel Xeon).", "Together these used 65 vCPU-minutes."]}}